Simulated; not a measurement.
{"material": "P-4m2 HgCdTe₂(001) [zincblende (100)] on Fm-3m Li₃Sb(100)", "family": "junctions of semiconductors and insulators", "design": {"substrate": "Li3Sb", "film": "HgCdTe2", "fit": 1}, "method": "One abrupt interface between two stoichiometric slabs in vacuum, at 0 K, with the film strained to the substrate. Indices are on the axes of each space group's standard setting. Each crystal was relaxed beforehand in r²SCAN+rVV10 in VASP. The learned potential PET-MAD ranked its faces and endings, and with D3 chose the arrangement, and but for magnetic metals and some other magnets set the film's thinning and inner displacements and each slab's far face, which DFT holds as they are. r²SCAN+rVV10 in our DFT code (PAW, 480 eV, dipole correction) relaxed up to 6 Å on each side of the interface, and the same atoms of each slab alone, for up to three pairs of endings. The values are those of the pair with the highest work of separation less the cost of its two cuts, which is the potential's less what the bare slabs gain in DFT. A further search with PET-MAD and D3 then tried HgCdTe₂(001) with endings that keep alternate atoms of a plane, as on a chessboard. Its best pair of endings was relaxed in the same way, with its next if that was within 0.5 J/m², unless the potential put them over 1.5 J/m² behind the first search's best. They're ranked against single points of the first search's leading pair on that build, whose relaxed bare substrate they use where they share it. In that ranking the cuts' costs are from the bare slabs' DFT energies, with the potential's allowance for one face of a slab having relaxed more than the other. Any lead of under 0.4 J/m² then counts as a tie. Band edges are those of the unstrained bulk crystals in HSE06, plus any spin–orbit shift, lined up by the atoms' potentials in each slab's middle, and followed to the interface along any field there. The spin–orbit shifts of HgCdTe₂ are HSE06's own, on that build. They're how far the whole zone's edges move, against the mean potential, when the coupling is turned on. The spin–orbit shifts of Li₃Sb are from r²SCAN in VASP.", "check_against_measurements": {"summary": "The valence offsets were compared with published measurements on 103 pairs, whatever face was measured, and the conduction offsets on 40, many of them derived from measured gaps. They were 0.91 and 0.93 eV off (root mean square). Half of the valence offsets were within 0.38 eV, but 19 missed by over 1 eV, and the worst by 3.9 eV. Sorted afterwards, those with a face that is said to be made neutral by a partly filled plane, or with a warning of a field, did no better than predicting no change, and those with a gap of over 6 eV were about 1.2 eV off. The work and the dipole are unchecked. About a fifth of the library was added after this comparison: most of its magnets, ordered alloys and semimetals, every crystal of over 24 atoms, and those with Pr, Nd or a noble gas.", "properties": {"valence offset": {"bar": "missed, with a mean error in a change of 0.92 eV, against a bar of 0.35 and 1.76 for predicting no change", "least_change_taken_as_resolved": "0.95 eV"}, "conduction offset": {"bar": "missed, with a mean error in a change of 0.70 eV, against a bar of 0.35 and 1.42 for predicting no change", "least_change_taken_as_resolved": "0.95 eV"}}}, "known_limit": "Our DFT code often warns that a k-mesh, which is shifted off Γ, lacks the crystal's symmetry. For 107 bulk crystals with that warning, the HSE06 gaps were within 0.1 eV of VASP's. Its effect on the slabs is untested.", "warnings": ["Under this face, HgCdTe₂'s ordered cell has planes with unlike shares of Hg and Cd, where a random alloy's are alike. So its bare levels and the values belong to this ordering and ending, and needn't be the alloy's.", "HgCdTe₂ is a small ordered cell, which stands for a crystal whose mixed atoms are usually disordered. Its gap and band edges may differ from a random one's by a few tenths of an eV.", "Nothing tests how far the two crystals would react in time, or whether this interface could be grown. Other faces, endings or oxygen contents can give very different values."], "caution": "Some of these results are doubtful; see the notes after them.", "substrate": {"formula": "Li3Sb", "space_group": "Fm-3m", "lattice_lengths_A": [6.526, 6.526, 6.526], "face": "(100)", "cells_in_the_ending": 1, "outer_planes_before_relaxing": "Li, LiSb at 1.6 Å (the cut goes through a plane of Li₂, and leaves it partly filled, with Li)", "on_the_relaxed_bare_face": "each element's outermost atom lies at a depth of 0.0 Å for Li and 1.2 Å for Sb", "hse06_gap_eV": 1.03, "r2scan_rvv10_gap_without_spin_orbit_coupling_eV": 1.08, "spin_orbit_coupling_included": true, "bare_ionisation_energy_eV": 2.57, "bare_electron_affinity_eV": 1.55}, "film": {"formula": "HgCdTe2", "space_group": "P-4m2", "lattice_lengths_A": [4.609, 4.609, 6.555], "face": "(001)", "cells_in_the_ending": 2, "outer_planes_before_relaxing": "Hg, Te₂ at 1.6 Å", "on_the_relaxed_bare_face": "each element's outermost atom lies at a depth of 0.0 Å for Hg, 0.1 Å for Te and 1.8 Å for Cd", "note": "The lattice lengths are the unstrained crystal's, and the bare levels the strained film's.", "hse06_gap_eV": 0.38, "r2scan_rvv10_gap_without_spin_orbit_coupling_eV": 0.29, "spin_orbit_coupling_included": true, "bare_ionisation_energy_eV": 4.99, "bare_electron_affinity_eV": 4.61}, "fit": "2 cells of HgCdTe₂(001) on 2 of Li₃Sb(100), with [110] along [001], in 42.6 Å² and 88 atoms; the film is strained by +0.1% and +0.1% in the plane and −0.1% along its normal", "values": {"valence_offset_eV": -0.88, "conduction_offset_eV": -1.53, "work_of_separation_J_per_m2": 1.27, "shortest_distance_across_A": 2.74, "interface_dipole_eV": 1.54, "alignment": "a broken gap (type III), with the lower conduction edge in HgCdTe₂ and the higher valence edge in Li₃Sb"}, "standard_errors": {"work_of_separation_J_per_m2": 0.05, "valence_offset_eV": 0.21, "conduction_offset_eV": 0.21, "interface_dipole_eV": 0.23}, "definitions": {"valence_offset_eV": "The film's valence edge less the substrate's.", "conduction_offset_eV": "The film's conduction edge less the substrate's.", "work_of_separation_J_per_m2": "The energy to part the interface into two relaxed slabs, with the film still strained.", "shortest_distance_across_A": "The shortest distance between an atom of the substrate and one of the film.", "interface_dipole_eV": "How far joining raises the film's levels against the substrate's, from where a common vacuum level puts them.", "standard_errors": "Rough allowances for tied endings, a field in a slab, charge in r²SCAN's bands or a semimetal's gap on the k-mesh. They aren't statistical, and leave out the method's own error."}, "search": ["the learned potential PET-MAD, with D3's dispersion, relaxed 32 placings in its first search and 48 more in its further one, and has a work of separation of 1.41 J/m² for the reported placing", "Li₃Sb ends, before relaxing and in one cell of its face, in Li, LiSb at 1.6 Å (the cut goes through a plane of Li₂, and leaves it partly filled, with Li)", "HgCdTe₂(001) is made neutral by a partly filled outer plane, and ends, before relaxing and in 2 cells of its face, in Hg, Te₂ at 1.6 Å", "HgCdTe₂'s indices are on its ordered cell's axes, and its (001) is the (100) face of its parent zincblende"], "other_endings": ["in the same functional, on the later build, with HgCdTe₂ ending in Cd, Te₂ at 1.6 Å, which ranks 0.10 J/m² behind: valence offset −1.00 eV, conduction offset −1.65 eV, dipole +1.31 eV and work of separation 1.37 J/m², with a bare ionisation energy of 4.88 eV for HgCdTe₂ and Te–Li nearest across (its joined cell's furthest atom, of Li, moved 3.35 Å; less sure, for charge in r²SCAN's own bands, a rearranged joined cell and a rearranged bare slab)", "in the potential alone with HgCdTe₂ ending in Te, Hg₂ at 1.6 Å, from a further search, which ranks 0.77 J/m² behind there; it didn't go on to DFT", "in the potential alone with HgCdTe₂ ending in Te, Cd₂ at 1.6 Å, from a further search, which ranks 0.93 J/m² behind there; it didn't go on to DFT"], "bonding": "shortest distance across 2.74 Å (Te–Li, the film's atom first); contacts within 1.17 times their covalent radii and 0.7 Å of both atoms' shortest: Te–Li 14.1 per nm² at 2.74–2.95 Å, Hg–Sb 4.7 per nm² at 2.81 Å, Hg–Li 9.4 per nm² at 2.89–3.02 Å", "structure": {"cell_A": [[4.614, 4.614, 0.0], [-4.614, 4.614, 0.0], [0.0, 0.0, 60.48]], "symbols": "Li Li Sb Li Li Li Sb Li Li Li Sb Li Li Li Sb Li Li Li Sb Li Li Li Sb Li Li Li Sb Li Li Li Sb Li Li Li Sb Li Li Li Sb Li Li Li Sb Li Li Li Sb Li Li Li Sb Li Li Li Sb Li Hg Te Te Cd Cd Te Te Hg Hg Te Te Cd Cd Te Te Hg Hg Te Te Cd Cd Te Te Hg Hg Te Te Cd Cd Te Te Hg", "substrate_atoms": 56, "positions_from_the_learned_potential_A": [[0.0, 2.28, 6.63], [0.0, 9.21, 8.31], [2.31, 2.32, 8.01], [-2.3, 4.62, 9.66], [0.0, 2.3, 9.7], [-2.31, 6.92, 11.28], [4.61, 4.61, 11.31], [0.0, 2.31, 12.89], [-2.31, 4.61, 12.89], [0.0, 0.0, 14.52], [2.31, 2.31, 14.52], [-2.31, 4.61, 16.15], [0.0, 2.31, 16.15], [2.31, 2.31, 17.79], [0.0, 0.0, 17.79], [0.0, 2.31, 19.42], [-2.31, 4.61, 19.42], [0.0, 0.0, 21.05], [2.31, 2.31, 21.05], [-2.31, 4.61, 22.68], [0.0, 2.31, 22.68], [-2.22, 6.91, 24.32], [-0.0, 9.21, 24.31], [-0.0, 2.41, 25.79], [-2.2, 4.61, 25.93], [-0.01, 0.09, 27.47], [2.17, 2.31, 27.43], [0.0, 2.38, 29.24], [0.0, 6.89, 6.63], [0.0, 4.6, 8.31], [-2.3, 2.32, 8.01], [2.31, 4.62, 9.66], [0.0, 6.92, 9.7], [-2.31, 2.31, 11.28], [-0.0, 4.61, 11.31], [0.0, 6.92, 12.89], [2.31, 4.61, 12.89], [0.0, 4.61, 14.52], [2.31, 6.92, 14.52], [2.31, 4.61, 16.15], [0.0, 6.92, 16.15], [2.31, 6.92, 17.79], [0.0, 4.61, 17.79], [0.0, 6.92, 19.42], [2.31, 4.61, 19.42], [0.0, 4.61, 21.05], [2.31, 6.92, 21.05], [2.31, 4.61, 22.68], [0.0, 6.92, 22.68], [2.24, 6.92, 24.31], [-0.01, 4.63, 24.19], [0.0, 6.8, 25.97], [2.19, 4.62, 25.93], [2.15, 4.62, 29.07], [-2.18, 2.31, 27.44], [-2.15, 4.62, 29.05], [-0.01, 2.35, 53.85], [1.97, 6.98, 53.73], [-1.99, 6.97, 53.74], [-2.32, 4.67, 52.04], [2.3, 4.67, 52.04], [-0.01, 4.65, 50.41], [-0.01, 0.06, 50.41], [-0.01, 2.36, 48.77], [-0.01, 6.97, 48.77], [-2.32, 2.36, 47.12], [2.29, 2.36, 47.12], [-2.32, 4.66, 45.49], [2.29, 4.66, 45.49], [-0.01, 4.66, 43.86], [-0.01, 0.05, 43.86], [-0.01, 2.36, 42.22], [-0.01, 6.97, 42.22], [-2.32, 2.36, 40.58], [2.29, 2.36, 40.58], [-2.32, 4.66, 38.95], [2.29, 4.66, 38.95], [-0.01, 4.66, 37.32], [-0.01, 0.05, 37.32], [-0.01, 2.36, 35.67], [-0.01, 6.97, 35.67], [-2.31, 2.36, 34.0], [2.29, 2.37, 34.0], [-2.41, 4.68, 32.43], [2.4, 4.68, 32.42], [-0.01, 4.58, 30.82], [-0.0, 9.22, 30.59], [0.0, 6.67, 28.82]], "relaxed_positions_A": [[0.0, 2.28, 6.63], [0.0, 9.21, 8.31], [2.31, 2.32, 8.01], [-2.3, 4.62, 9.66], [0.0, 2.3, 9.7], [-2.31, 6.92, 11.28], [4.61, 4.61, 11.31], [0.0, 2.31, 12.89], [-2.31, 4.61, 12.89], [0.0, 0.0, 14.52], [2.31, 2.31, 14.52], [-2.31, 4.61, 16.15], [0.0, 2.31, 16.15], [2.31, 2.31, 17.79], [0.0, 0.0, 17.79], [0.0, 2.31, 19.42], [-2.31, 4.61, 19.42], [0.0, 0.0, 21.05], [2.31, 2.31, 21.05], [-2.31, 4.61, 22.68], [0.0, 2.31, 22.68], [-2.24, 6.92, 24.3], [-0.0, 9.21, 24.37], [0.0, 2.42, 25.82], [-2.18, 4.61, 25.96], [-0.0, 0.09, 27.41], [2.17, 2.3, 27.53], [-0.0, 2.35, 29.34], [0.0, 6.89, 6.63], [0.0, 4.6, 8.31], [-2.3, 2.32, 8.01], [2.31, 4.62, 9.66], [0.0, 6.92, 9.7], [-2.31, 2.31, 11.28], [-0.0, 4.61, 11.31], [0.0, 6.92, 12.89], [2.31, 4.61, 12.89], [0.0, 4.61, 14.52], [2.31, 6.92, 14.52], [2.31, 4.61, 16.15], [0.0, 6.92, 16.15], [2.31, 6.92, 17.79], [0.0, 4.61, 17.79], [0.0, 6.92, 19.42], [2.31, 4.61, 19.42], [0.0, 4.61, 21.05], [2.31, 6.92, 21.05], [2.31, 4.61, 22.68], [0.0, 6.92, 22.68], [2.24, 6.92, 24.3], [-0.0, 4.63, 24.21], [0.0, 6.79, 26.0], [2.17, 4.61, 25.96], [2.16, 4.6, 29.1], [-2.17, 2.3, 27.53], [-2.16, 4.6, 29.1], [-0.0, 2.35, 53.92], [1.98, 6.97, 53.81], [-1.98, 6.97, 53.81], [-2.31, 4.67, 52.11], [2.31, 4.66, 52.11], [0.0, 4.65, 50.48], [-0.0, 0.06, 50.48], [-0.0, 2.35, 48.84], [-0.0, 6.97, 48.84], [-2.31, 2.35, 47.19], [2.3, 2.35, 47.19], [-2.31, 4.66, 45.56], [2.3, 4.66, 45.56], [-0.0, 4.66, 43.93], [-0.0, 0.05, 43.93], [-0.0, 2.35, 42.29], [-0.0, 6.97, 42.29], [-2.31, 2.35, 40.65], [2.3, 2.35, 40.65], [-2.31, 4.66, 39.02], [2.3, 4.66, 39.02], [-0.0, 4.66, 37.39], [-0.0, 0.05, 37.39], [-0.0, 2.35, 35.74], [-0.0, 6.97, 35.74], [-2.31, 2.37, 34.11], [2.3, 2.37, 34.11], [-2.39, 4.69, 32.5], [2.39, 4.69, 32.5], [-0.0, 4.59, 30.92], [-0.0, 9.2, 30.74], [-0.0, 6.7, 28.89]], "largest_force_eV_per_A": 0.017}, "notes_on_the_results": {"warnings": ["Li₃Sb's bare levels, and so the dipole, are those of its partly filled plane, and may be far from a real surface's. So may the line-up, where the crystals hardly bond.", "HgCdTe₂'s bare levels, and so the dipole, are those of its partly filled plane, and may be far from a real surface's. So may the line-up, where the crystals hardly bond.", "In r²SCAN's narrower gaps the two crystals' bands overlap, so charge that passes between them may make the offsets too small.", "The joined cell has rearranged, moving an atom of Li in Li₃Sb by 3.4 Å, and another search could end elsewhere.", "Alone, the slab of Li₃Sb has rearranged, moving an atom of Li by 2.9 Å, much as in the joined cell. Its bare levels are that slab's, and the work is measured against it.", "Alone, the slab of HgCdTe₂ has rearranged, moving an atom of Hg by 1.5 Å. Its bare levels are that slab's, and the work is measured against it.", "Another arrangement ties with the reported one, so its values could have come first.", "The comparison with measurements had no search of the whole zone, and took every spin–orbit shift from r²SCAN, so it doesn't test how the edges of HgCdTe₂ are found here."]}, "run_times": ["structure search with the learned potential PET-MAD and D3 (88 atoms): 183 s on 16 vCPUs (AMD EPYC).", "r²SCAN+rVV10 potentials and edges of a bulk crystal in our DFT code, 2 runs (4 atoms): 4 to 6 s each on 16 vCPUs (AMD EPYC).", "HSE06 band edges of a bulk crystal in our DFT code, 2 runs (4 atoms): 6 to 8 s each on 16 vCPUs (AMD EPYC).", "r²SCAN+rVV10 relaxation of a slab in our DFT code, 3 runs (32 to 88 atoms): 106 to 665 s each on 16 vCPUs (Intel Xeon).", "r²SCAN+rVV10 single point of a slab in our DFT code, 3 runs (32 to 88 atoms): 40 to 162 s each on 16 vCPUs (Intel Xeon).", "structure search with the learned potential PET-MAD and D3 (88 atoms): 215 s on 16 vCPUs (AMD EPYC).", "r²SCAN+rVV10 single point of a slab in our DFT code, 5 runs (32 to 88 atoms): 30 to 190 s each on 8 vCPUs (AMD EPYC, Intel Xeon).", "potentials and band edges of a bulk crystal in our DFT code, in r²SCAN+rVV10, 2 runs (4 atoms): 4 to 6 s each on 16 vCPUs (AMD EPYC).", "r²SCAN+rVV10 relaxation of a slab in our DFT code (88 atoms): 125 s on 16 vCPUs (AMD EPYC).", "r²SCAN+rVV10 relaxation of a slab in our DFT code (32 atoms): 162 s on 8 vCPUs (Intel Xeon).", "energies of bare slabs, with their faces cut and relaxed, in the learned potential PET-MAD with D3 (32 atoms): 20 s on 4 vCPUs (AMD EPYC).", "HSE06 band edges of Li₃Sb, at listed points and over the zone, in our DFT code (4 atoms): 6 s on 16 vCPUs (Intel Xeon).", "HSE06 band edges of HgCdTe₂, at listed points and over the zone, in our DFT code (4 atoms): 13 s on 16 vCPUs (AMD EPYC).", "HSE06 band edges of HgCdTe₂ over the zone, without and with spin–orbit coupling, each started from r²SCAN, in our DFT code (4 atoms): 36 s on 16 vCPUs (Intel Xeon)."]}